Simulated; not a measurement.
{"formula": "K2TcO4", "space_group": "C2/m", "property": "magnetic ground state among collinear orders", "method": {"name": "r²SCAN", "program": "dft", "known_error": "On insulators without a U in our tests, it told rightly whether a magnet has a net moment or is an antiferromagnet in 124 of 135, missed measured ordered moments by 0.4 μB on average, and gave an order to 9 of 22 that really have none. Its competing phases and elements may have used any of our builds. Put on one zero, their energies agreed within 0.13 meV per atom in nine of ten, but about one magnetic run in fifty ended in another state."}, "notes": ["The moments are spins alone, and a site's is that within a sphere whose radius is about 0.4 of its atom's shortest bond. That holds only a third to three quarters of a 4d or 5d ion's spin.", "A label such as O1 counts that element's sites, in the structure's order."], "caution": "Some of these results are doubtful; see the notes after them.", "values": {"magnetic_order": "antiferromagnetic", "kind_of_order_is_decided_in_this_method": true, "net_moment_μB_per_formula_unit": 0.0, "site_moments_μB": {"Tc": [0.4, -0.4], "O1": [0.06, -0.06], "O2": [0.06, -0.06], "O3": [0.07, -0.07]}, "list_of_orders": [{"order": "the ground state's order (spins opposed in all of the Tc–Tc pairs at 4.22 Å, half at 4.72 Å, all at 7.18 Å and none at 7.22 Å)", "energy_meV_per_magnetic_atom": -2.8}, {"order": "spins opposed in all of the Tc–Tc pairs at 4.22 Å, half at 4.72 Å, none at 7.18 Å and all at 7.22 Å", "energy_meV_per_magnetic_atom": -2.7}, {"order": "spins opposed in none of the Tc–Tc pairs at 4.22 Å, half at 4.72 Å, none at 7.18 Å and all at 7.22 Å", "energy_meV_per_magnetic_atom": -2.1}, {"order": "spins opposed in none of the Tc–Tc pairs at 4.22 Å, half at 4.72 Å, all at 7.18 Å and none at 7.22 Å", "energy_meV_per_magnetic_atom": -2.1}, {"order": "parallel spins", "energy_meV_per_magnetic_atom": 0}]}, "structure": {"cell": {"a": 12.445, "b": 6.06, "c": 7.441, "beta": 116.22}, "sites": [["K", "4i", 0.0129, 0, 0.2357], ["K", "4i", 0.3445, 0, 0.2478], ["Tc", "4i", 0.3225, 0, 0.7713], ["O", "4i", 0.1647, 0, 0.6319], ["O", "4i", 0.4149, 0, 0.6468], ["O", "8j", 0.1444, 0.2538, 0.0869]], "relaxed_in": "r²SCAN", "starting_structure": "a guess, made by putting other elements into another crystal's structure, and relaxing or resizing it with learned potentials"}, "ground_state": {"method": "r²SCAN", "program": "dft", "energy_above_hull_meV_per_atom": 0}, "notes_on_the_results": {"notes": ["By their coarse meshes of k-points, the list's energies can be several meV off.", "Spins are opposed in all of the Tc–Tc pairs at 4.22 Å and in half at 4.72 Å. The spins form (110) layers 1.9 to 3.4 Å apart, two up and two down.", "This is the lowest state found from 13 collinear starts. The list's distances and energies, per Tc, are from rougher runs with fewer k-points, on the structure relaxed from parallel spins. With the full k-points, and relaxed only where that promised a gain, this state lies 2.7 meV per Tc below parallel spins. Relaxing this order promised next to no gain, so its structure is the one to which the parallel start relaxed. The list leaves out further states, from −1.3 up.", "Without a U, the gap in r²SCAN of a compound with moments on an open d shell can be several times too narrow."]}}